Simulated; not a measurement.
{"series": "Local modes of C_N–O_i in β-Si₃N₄, by charge", "what_changes": "the charge", "about": "These values are gathered from the members' own records, and the series may have further members that aren't given here. A pair of members is compared in the methods that have both. The methods disagree on it if two put it in opposite orders, each by more than any stated margin, and it's otherwise too close to tell if one is within that margin. Signs are counted likewise. A percentage is null where the mean size is within the margin. Agreement between methods doesn't show that they're right.", "quantities": [{"quantity": "the harmonic wavenumber of the highest local vibrational mode of the defect's light atoms and their neighbours, in cm⁻¹", "methods_and_checks": ["Plane-wave PAW DFT in VASP, by finite displacements, in cells of 64 to 224 sites. Each method relaxes the defect itself, on one fixed lattice. A mode counts as local only outside the host's phonon bands, so a defect with none may still vibrate faster than one whose mode lies in a gap between them. Another method's value is for the mode that is highest in r²SCAN, though it may not be that method's own highest. It's r²SCAN's value times their ratio, which may be from a smaller cell or fewer k-points. A small v is a vacancy. For modes of heavier atoms, r²SCAN passed a check against 45 measured lines in semiconductors, with none in an oxide. It found no mode for one. Its harmonic values of the rest were 2.0% off on average and 9% at worst, and its changes between defects in one host were 8% off, with the right sign in 269 of the 270 that were over 3%. HSE06 was about 2% off, and PBEsol and RPBE 3 to 4% too low."], "members": [{"member": "0", "note": "In r²SCAN no such mode was found."}, {"member": "+1", "note": "In r²SCAN it lies 52% above the host's phonon bands. The light atom with the largest share is C (50%), which is nearest to O at 1.24 Å and Si at 1.85 Å.", "r²SCAN": 1700.0, "HSE06": 1775.0, "PBEsol": 1662.0, "RPBE": 1639.0}, {"member": "+2", "note": "In r²SCAN it lies 9% above the host's phonon bands. The light atom with the largest share is C (64%), which is nearest to O at 1.38 Å and N at 1.47 Å.", "r²SCAN": 1221.0, "HSE06": 1266.0, "PBEsol": 1201.0, "RPBE": 1190.0}], "agreement": {"margin": 10.0, "all methods": {"on_each_member's_sign": {"agree": 2, "disagree": 0}, "on_each_pair's_order": {"agree": 1, "disagree": 0}}, "HSE06 against r²SCAN": {"on_each_member's_sign": {"agree": 2, "disagree": 0}, "on_each_pair's_order": {"agree": 1, "disagree": 0}, "mean_difference": 60.0, "mean_absolute_difference_as_percent_of_the_mean_size": 4.1, "mean_absolute_difference_in_changes_between_members_as_percent_of_their_mean_size": 6.3}, "PBEsol against r²SCAN": {"on_each_member's_sign": {"agree": 2, "disagree": 0}, "on_each_pair's_order": {"agree": 1, "disagree": 0}, "mean_difference": -29.0, "mean_absolute_difference_as_percent_of_the_mean_size": 2.0, "mean_absolute_difference_in_changes_between_members_as_percent_of_their_mean_size": 3.8}, "RPBE against r²SCAN": {"on_each_member's_sign": {"agree": 2, "disagree": 0}, "on_each_pair's_order": {"agree": 1, "disagree": 0}, "mean_difference": -46.0, "mean_absolute_difference_as_percent_of_the_mean_size": 3.1, "mean_absolute_difference_in_changes_between_members_as_percent_of_their_mean_size": 6.3}}}]}